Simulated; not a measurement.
{"reaction": "Ru(CH3)2Cl2 + Al(CH3)3 → Ru(CH3)3Cl + Al(CH3)2Cl", "what": "Exchange of ligands in the gas: Cl on Ru changes places with CH3 on the Al of Al(CH3)3.", "about": "One reaction of two uncharged molecules in the gas. The first is a precursor for atomic layer or chemical vapour deposition, a fragment of one or the product of its earlier exchanges, and the other a co-reactant, etchant, by-product or radical that it may meet. Such reactions run where doses overlap, and are only analogues of those on a surface. The reaction was listed by rule, so the same pair may react faster in another way, and its molecules may never have been made. Each is taken as a monomer, though some, such as BH3 and many of Al's, dimerise. Formulas show which atoms are joined, and no multiple bonds.", "method": {"program": "PySCF 2.15.1, in Gaussian basis sets with density fitting. Elements beyond Kr have scalar-relativistic core potentials, and lighter ones no relativity.", "search": "The learned potential OrbMol-v2 searched each molecule's shapes, conformers and spins. It sought the path from random guesses with the bonds half made, and by drawing the free molecules together, and followed each saddle down on both sides. Isomers of one complex are taken to interconvert freely.", "structures": "The lowest few forms of each molecule and the lowest path's saddles were relaxed in ωB97X-D3(BJ), in def2-TZVP with def2-SVP on C and H. So were that path's intermediates, and the reactants' complex and the deepest one where the potential binds them by over 34 kJ/mol, in one whole spin. That functional also gave the harmonic vibrations (by finite differences), the dipoles, the Mayer bond orders and the Hirshfeld charges, whose free atoms are spherical, spin-restricted Hartree–Fock ones.", "energies": "Single points on those structures in def2-TZVPD, with no counterpoise correction. ωB97M-V is the main method, and each molecule has the spin that is lowest in it. Open shells are unrestricted, and so is a singlet saddle, pair's complex or molecule with a partly filled d shell, where ωB97X-D3(BJ) finds that lower. Those states were tested for stability only in that functional, from which the others start. The d⁰ molecules of Cr, Ru and Os were tested too, unless a doubt says otherwise, but are taken as open shells only where all four functionals prefer that by 8 kJ/mol or more, since exact exchange favours it. Other singlet molecules are restricted and untested. r²SCAN has no exact exchange, and usually puts barriers too low. Spin–orbit coupling is left out, but for the levels of free O, OH and halogen atoms, which are from separate first-order PBE0 runs in our DFT code.", "CCSD(T)": "On restricted Hartree–Fock orbitals with a frozen core, in def2-TZVPP, plus MP2's change on going to def2-QZVPP. It isn't extrapolated to a complete basis. Transition metals' outer s and p shells, and the d shells of Ga to Br and In to I, are correlated in these valence bases with no counterpoise correction, which overbinds their saddles and complexes (by up to 26 kJ/mol, or 39%, in a few tests in MP2).", "thermal_terms": "Ideal gases at 1 bar, of rigid rotors with unscaled harmonic vibrations, each in one conformer. The entropy of modes under about 100 cm⁻¹ is damped by Grimme's formula. All the methods share these terms."}, "known_errors": ["Against measurements on small molecules, ωB97M-V missed three of our five marks. Its reaction enthalpies are off by 7 kJ/mol on average (8%) in 27 cases with no transition metal, which passed, and by 20 (24%) in 14 with one, which missed. Its 16 rates of abstraction are off threefold on average, which passed. Its 12 other rates are off twentyfold, and their changes between like cases by 106%, which missed. The worst are its only two of transition metals: Ti(NMe2)4 with NH3 is ten million times too slow, for no known reason, and Fe(CO)4 with H2, which changes spin, 20,000 times too fast. Its 20 activation energies are off by 7 kJ/mol (42%), which missed. In that order CCSD(T), which lacks that Ti case, is off by 6%, 16%, elevenfold, eightfold and 21%. Four more cases have no calculated rate. Nearly all the rates are of silanes and germanes, and none is of Mo, W, Ru, Rh or Ir, nor of an exchange between centres, a silylation, an addition to an oxo or a transfer of O.", "In 47 random cases with a rate, most of them small, a separate search from other random starts gave one over ten times higher in 1 (2%), by 300,000 times, and over ten times lower in 2.", "DFT refines only the potential's lowest saddle for a stage, unless that fails. "], "molecules": {"Ru(CH3)2Cl2": {"spin": "triplet", "other_spins_over_it_kJ_mol": {"singlet": {"ωB97M-V": 11.4, "PW6B95-D3(BJ)": 13.0, "PBE0-D3(BJ)": 19.0, "r²SCAN-D4": 21.0}}, "reacting_bonds": ["Ru–Cl 2.22 Å, order 1.02"], "charges_e": ["Ru +0.53"], "dipole_D": 1.45, "symmetry_number": 2}, "Al(CH3)3": {"spin": "singlet", "reacting_bonds": ["Al–C 1.96 Å, order 1.05"], "dipole_D": 0.01, "symmetry_number": 6}, "Ru(CH3)3Cl": {"spin": "singlet", "reacting_bonds": ["Ru–C 1.98 Å, order 1.11"], "charges_e": ["Ru +0.50"], "dipole_D": 3.13, "symmetry_number": 3}, "Al(CH3)2Cl": {"spin": "singlet", "reacting_bonds": ["Al–Cl 2.11 Å, order 1.14"], "charges_e": ["Al +0.58"], "dipole_D": 2.18, "symmetry_number": 2}}, "reaction_enthalpy_at_298_K_kJ_mol": {"ωB97M-V": -83.8, "PW6B95-D3(BJ)": -80.1, "PBE0-D3(BJ)": -76.0, "r²SCAN-D4": -74.8, "CCSD(T)": -75.2, "range": "9.0 kJ/mol, 12% of their mean size", "signs": "agree"}, "of_which_zero_point_kJ_mol": 1.2, "reaction_entropy_at_298_K_J_mol_K": -19.8, "ωB97M-V_reaction_free_energy_at_1_bar_kJ_mol": {"100 °C": -77.0, "200 °C": -76.1, "300 °C": -75.2, "400 °C": -74.6}, "doubts": ["Some of these results are doubtful; see the notes after them."], "notes_on_the_results": {"doubts": ["The rate is the triplet path's, which the products in their lowest spins can reach only by a change of spin. That crossing wasn't calculated, and can make it far slower, unless they can first form in that spin at little cost.", "Its highest saddle lies below the free reactants in electronic energy, where transition-state theory overstates the rate."]}, "run_times": ["search over shapes, conformers and spins, with the learned potential OrbMol-v2, 4 runs (10 to 14 atoms): 26 to 53 s each on 4 vCPUs (AMD EPYC).", "ωB97X-D3(BJ) relaxations and vibrations, and single points in four functionals, in PySCF, 2 runs (11 to 14 atoms): 701 to 1,092 s each on 8 vCPUs (AMD EPYC).", "ωB97X-D3(BJ) relaxations and vibrations, and single points in four functionals, in PySCF, 2 runs (10 to 13 atoms): 141 to 320 s each on 4 vCPUs (AMD EPYC).", "search for a reaction's path, with the learned potential OrbMol-v2, 4 runs (24 atoms): 571 to 1,221 s each on 16 vCPUs (AMD EPYC, Intel Xeon).", "ωB97X-D3(BJ) saddle search and vibrations, and single points in four functionals, in PySCF, 2 runs (24 atoms): 4,019 to 11,789 s each on 16 vCPUs (AMD EPYC).", "ωB97X-D3(BJ) single points along a path, in PySCF (24 atoms): 1,600 s on 16 vCPUs (AMD EPYC).", "ωB97X-D3(BJ) relaxation of a complex, its vibrations, and single points in four functionals, in PySCF, 3 runs (24 atoms): 3,370 to 3,635 s each on 16 vCPUs (AMD EPYC, Intel Xeon).", "CCSD(T) in a triple-zeta basis, and MP2 in that and a quadruple-zeta one, in PySCF, 2 runs (11 to 14 atoms): 2,118 to 6,032 s each on 16 vCPUs (AMD EPYC, Intel Xeon).", "CCSD(T) in a triple-zeta basis, and MP2 in that and a quadruple-zeta one, in PySCF, 2 runs (10 to 13 atoms): 167 to 398 s each on 8 vCPUs (AMD EPYC)."]}